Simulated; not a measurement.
{"formula": "NaMgAsO4", "space_group": "Pnma", "property": "band gap", "method": {"name": "HSE06, without phonons or spin–orbit coupling, but for the values that name the coupling", "program": "dft", "known_error": "In our tests on crystals other than halides to which it gave 4 to 6 eV, HSE06 missed 14 measured band gaps by 0.4 eV on average, nearly always too narrow, and 28 edges of absorption by as much, either way."}, "notes": ["Coordinates of k are in the reciprocal axes of the conventional cell."], "values": {"band_gap_eV": 5.63, "gap_type": "direct", "valence_top_at": "Γ", "conduction_bottom_at": "Γ", "least_direct_gap_eV": 5.63, "band_gap_with_spin_orbit_eV": 5.63}, "structure": {"cell": {"a": 10.582, "b": 6.193, "c": 5.097}, "sites": [["Na", "4a", 0, 0, 0], ["Mg", "4c", 0.2211, 0.25, 0.4954], ["As", "4c", 0.3945, 0.25, 0.9451], ["O", "4c", 0.0459, 0.25, 0.6617], ["O", "4c", 0.3858, 0.25, 0.2728], ["O", "8d", 0.1796, 0.5397, 0.2935]], "relaxed_in": "r²SCAN", "starting_structure": "a guess, made by putting other elements into another crystal's structure, and relaxing or resizing it with learned potentials"}, "ground_state": {"method": "r²SCAN", "program": "dft", "energy_above_hull_meV_per_atom": 0, "band_gap_eV": 4.43, "magnetic_order": "none"}, "notes_on_the_results": {"notes": ["The valence bands are as high at a point near k = (0, 0, 0.3), to within 0.01 eV.", "Spin–orbit coupling doesn't change the gap in r²SCAN on this structure, and so is taken not to change HSE06's."]}, "run_times": {"this_property": ["HSE06 single point with band energies (28 atoms, 18 k-points, bands at 7 k-points): 12 s on 16 vCPUs (AMD EPYC).", "r²SCAN+SOC single point with band energies (28 atoms, 36 k-points, with a search for the band edges over many further k-points): 22 s on 16 vCPUs (Intel Xeon).", "Together these used 9.1 vCPU-minutes.", "Of these, the runs added for a study of the band edges with spin–orbit coupling (methods run: r²SCAN+SOC) used 5.9 vCPU-minutes.", "A calculation may also rest on runs that weren't added for it."]}}